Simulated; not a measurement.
{"formula": "Sc8NiIn3", "space_group": "P6_3mc", "property": "Bader charges", "method": {"name": "r²SCAN, with Bader's analysis of the density", "program": "our DFT code", "known_error": "In our tests on over 100 crystals, our DFT code's and VASP's mean charges of an element differed by 0.01 e in the median, and by about 0.3 e at most, in perchlorates, where our DFT code's match a calculation with all the electrons."}, "notes": ["A Bader charge is not an oxidation state: in a salt it's usually smaller, and in an alloy it also counts how the atoms share the space.", "Our own script averages the atoms' charges, and gives any maximum of the density on a bond between two like atoms of a non-metal or metalloid to those atoms.", "Electrons between the atoms, as in an electride, count as an atom's unless the density has a maximum there."], "caution": "The crystal's structure or ground state is in some doubt; see the notes after the results.", "structure": {"cell": {"a": 9.764, "c": 6.412}, "sites": [["Sc", "2a", 0, 0, 0], ["Sc", "2b", "1/3", "2/3", 0.1067], ["Sc", "6c", 0.1784, 0.8216, 0.7702], ["Sc", "6c", 0.4723, 0.5277, 0.4888], ["Ni", "2b", "1/3", "2/3", 0.7156], ["In", "6c", 0.1638, 0.8362, 0.2455]], "relaxed_in": "r²SCAN", "starting_structure": "a guess, made by putting other elements into another crystal's structure, and relaxing or resizing it with learned potentials"}, "values": {"mean_charges_e": {"Sc": 1.3, "Ni": -3.07, "In": -2.44}, "mean_basin_volumes_Å3": {"Sc": 14.0, "Ni": 33.6, "In": 39.8}}, "ground_state": {"method": "r²SCAN", "program": "our DFT code", "energy_above_hull_meV_per_atom": 0, "magnetic_order": "antiferromagnetic", "kind_of_order_is_decided_in_this_method": false}, "notes_on_the_results": {"notes": ["The remaining notes are on the crystal's structure and ground state.", "The magnetic order is undecided, since the lowest states are too close to rank with confidence. DFT often gives a metal weak moments that the real one lacks, so this one's may not be real."]}, "run_times": {"this_property": ["Our DFT code, r²SCAN single point with Bader charges (48 atoms, 144 k-points, spin-polarised): 39 min on 16 vCPUs (Intel Xeon)."]}}